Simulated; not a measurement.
{"formula": "LiCa3P2H", "space_group": "Pnma", "property": "orbital make-up of the electronic states", "method": {"name": "r²SCAN, with Löwdin's projections of the states", "program": "our DFT code", "known_error": "In our tests on 61 crystals, our DFT code and VASP agreed within 0.05 eV on a centre and 1 point on a share nine times in ten, but another choice of orbitals often changes a share by 10 to 60% of itself, and typically moves a centre by 0.1 eV, or by 0.3 for an early metal's d and 0.7 for a metal's p."}, "notes": ["Our DFT code projects the states on free atoms' orbitals, made orthogonal by Löwdin's method, and our own script averages over energy, so counts and shares are approximate.", "A shell's centre is the mean energy of the middle 80% of its filled states, over all its element's atoms, and its marks are the means around their 10% and 90% points. Its count includes its share of the bonds, so a formally empty shell has one too.", "Energies are from the valence-band top, and states are counted down to −12 eV, or −17 for P 3p. A shell may have gaps between its marks, so its centre is a mean and needn't be a level. Weight in a distant band can pull a mark far out, and the centre too.", "The shares of the highest filled and the lowest empty state are means over any states that are degenerate with them. Those within 0.3 eV can differ, since a flatter band nearby can outweigh that state.", "The rest of the states lies in shells that aren't named, such as most elements' outer s, or in no orbital, as between the atoms. Most metals' empty p shells aren't projected on, so their neighbours' counts and shares take in part of that weight.", "The empty d shell of Ca is projected on for the shares, and not for the counts.", "The d shell of Ca is wide enough to take in part of the neighbours' states, so its weight in the filled states can be too high.", "The remaining notes are on the crystal's structure and ground state.", "The gap in r²SCAN is typically 20 to 30% too narrow, by our tests."], "values": {"filled_shells": {"P 3p": {"electrons_per_atom": 5.0, "centre_eV": -1.21, "lower_mark_eV": -2.3, "upper_mark_eV": -0.5}, "H 1s": {"electrons_per_atom": 1.6, "centre_eV": -3.51, "lower_mark_eV": -4.2, "upper_mark_eV": -1.3}}, "shares_within_0.3_eV_of_the_valence_band_top_percent": {"P 3p": 78, "Ca 3d": 18, "H 1s": 1, "the rest": 3}, "shares_within_0.3_eV_of_the_conduction_band_bottom_percent": {"Ca 3d": 84, "P 3p": 2, "the rest": 13}, "shares_of_the_highest_filled_state_percent": {"P 3p": 81, "Ca 3d": 18, "the rest": 2}, "shares_of_the_lowest_empty_state_percent": {"Ca 3d": 85, "P 3p": 1, "the rest": 13}}, "structure": {"cell": {"a": 11.145, "b": 4.163, "c": 11.678}, "sites": [["Li", "4c", 0.1325, 0.25, 0.1401], ["Ca", "4c", 0.0611, 0.25, 0.3792], ["Ca", "4c", 0.206, 0.25, 0.7015], ["Ca", "4c", 0.3666, 0.25, 0.4395], ["P", "4c", 0.3159, 0.25, 0.0151], ["P", "4c", 0.4794, 0.25, 0.675], ["H", "4c", 0.2396, 0.25, 0.2793]], "relaxed_in": "r²SCAN", "starting_structure": "a guess, made by putting other elements into another crystal's structure, and relaxing or resizing it with learned potentials"}, "ground_state": {"method": "r²SCAN", "program": "our DFT code", "energy_above_hull_meV_per_atom": 0, "magnetic_order": "none"}, "run_times": {"this_property": ["Our DFT code, r²SCAN single point with density of states, 2 runs (28 atoms, 54 k-points, 325-point k-mesh for the density of states): 34 to 45 s each on 16 vCPUs.", "Of these, the runs added for the analysis of the shells (methods run: r²SCAN) used 9.1 vCPU-minutes.", "Of these, the runs added for the analysis of the band edges (methods run: r²SCAN) used 12 vCPU-minutes.", "A calculation may also rest on runs that weren't added for it."]}}